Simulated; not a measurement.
{"film": "amorphous In–Ga–Zn oxide (In:Ga:Zn = 1:3:6)", "defect": "an oxygen vacancy", "series": "Oxygen vacancies in amorphous In–Ga–Zn oxide (In:Ga:Zn = 1:3:6), from site to site", "method": "Plane-wave PAW DFT in our DFT code, at the one k-point (¼, ¼, ¼) and at the film's own fixed lattice. r²SCAN found the structures, with the middle of a smooth cutoff at 330 eV in the searches and then at 540 eV. HSE06, DD-PBE0 and HISS are single points at those structures, at 510 eV. DD-PBE0 has 1/ε∞ = 0.288 of exact exchange, by the film's calculated ε∞, and HISS is a double range-separated hybrid. An even number of electrons was relaxed without spin, and then tested for a lower magnetic state in r²SCAN, but in the hybrids only at saddles with a narrow gap. \"HSE06, relaxed\" is no single point, but has each structure converged again in HSE06. At each charge DFT relaxed starting structures about the site, and for a full shell that stayed there a learned potential proposed more. The lowest form at the site was taken, which needn't be the lowest in the cell. Where hops were searched, it then settled, step by step, into any lower minimum that it reaches with its electrons kept, either over less than 0.2 eV or, if that minimum is no hop away, by a way no higher than its lowest hop. Values are for the settled form unless they say otherwise. A vacancy lies at that O site of the perfect film which is left over when all O are matched to those by the least movement, so it can move while trapped electrons stay on some of the same metals. An ionised one often settles at another site, and its main level then includes that move. Annealing, which wasn't done, would let an ionised one find lower sites and the glass close up further about it, and so raise its levels. A hop moves an O or H by over 1.5 Å to another site, or changes what an H is bonded to. It keeps any trapped electrons at every minimum and saddle on its way, and in r²SCAN has a barrier back of at least 0.15 eV. Its barrier is r²SCAN's highest saddle over the start, with no zero-point energy or correction for images. Where it has several, those within 0.1 eV of that one were tested too, and some lower ones, as where its prefactor is large. Its rate adds the waiting time over any of them that lengthens the wait by a quarter or more in some method. An untested one may still be the slowest. A rate is along that one way, and counts no time in any minimum but the start. A hop's end may fall further. A single hop may be undone, so these aren't the activation energies of diffusion. Climbing-image nudged elastic bands (NEBs) ran towards the likeliest neighbouring minima. A saddle was sought at each hump, and any that converged was relaxed down both sides, until saddles, or NEBs with no hump, joined the two ends, or a few rounds had run. The lowest hops found are given, with each sort of end in turn. Rates are from harmonic transition-state theory with quantum modes and no thermal expansion, times Skodje and Truhlar's tunnelling factor for a parabolic barrier. A prefactor is one saddle's rate divided by exp(−barrier/kT), so it includes the zero-point energy, which the barrier leaves out. Every method's rate has r²SCAN's prefactor, in which any other mode within 15 cm⁻¹ of zero counts as 15. The modes are the whole cell's, at the lower cutoff. Structures and charges are r²SCAN's. In, Ga and Zn count as bonded to O within 2.65, 2.35 and 2.5 Å, and to H within 2.45, 2.2 and 2.25. A bond to O is broken or made if it passes that by 0.15 Å on both sides. Coordinates are in Å from the O, the vacant site, the H or the middle of two H.", "film's_making": "The film is modelled by 8 cubic, periodic and stoichiometric cells of 154 atoms, with no surface and no hydrogen of their own. A learned potential cooled each from a melt, at 10 K/ps from 1,900 to 700 K, at no pressure. r²SCAN relaxed the cells to zero pressure, though a cube keeps a shear stress of about 1 GPa, and aged them: it put a vacancy (neutral, and +2) or a proton at each O, or a hydride beside each metal atom, relaxed, undid that and relaxed again, and kept any form that was over 0.04 eV lower with no O–O or metal–metal bond. A wider search can still find lower ones. A sputtered or ALD film isn't made so, and its structure may differ.", "known_errors": "At 34 sites r²SCAN's search was repeated with twice the effort and another seed. Of their 50 lowest barriers, 37 stayed within 0.05 eV. The rest moved by a median of 24%, and three several-fold, mostly as the defect began in another form. At the full cutoff and with opposite finite differences, 12 hops' r²SCAN prefactors moved by 0.08 of a decade (root mean square; 20%), but the harmonic approximation itself wasn't tested. Converged again in cells eight times as large, in r²SCAN at the lower cutoff, 61 barriers moved by 0.10 eV (root mean square; 12% of their mean), and most where the defect rearranges the film widely. Nine more had saddles whose filled level lay over r²SCAN's conduction edge or within 0.3 eV of it, and at least four of those ionised. Even with their electrons kept at the defect, the nine fell by 25% on average (17% in HSE06 at those structures), and two by over 75%. At the same structures, 31 r²SCAN barriers differed in VASP by 0.05 eV (root mean square; 6%). Against the RPA at the same structures, 36 barriers of defects with H were on average 12% lower in r²SCAN, and 7 to 8% in HSE06 and DD-PBE0, while HISS's scattered by 12%. For 24 of bare vacancies, the root mean square difference was 5% in HSE06 and DD-PBE0, 10% in r²SCAN and 14% in HISS. ", "lab_check": "We found no measured barrier or rate that is known to be this defect's, so these values are unchecked. Models of films' anneals and transistors' drift that were built on like calculations have missed their tests against measurements.", "cell": {"atoms": "In7 Ga21 Zn42 O84", "side_Å": 12.48, "film's_density_g/cm³": 5.44}, "site": "cell 8, site 103 (Ga2Zn), an O that was chosen at random, apart from its cell's others", "charges": [{"charge": "+2", "start": {"vacant_O_site_in_the_perfect_film": {"its_metals_(and_how_many_O_each_has)": "Ga at 1.82 Å (4 O), Ga at 1.83 Å (4 O), Zn at 1.98 Å (4 O)", "Bader_charge_e": -1.33, "electron's_potential_energy_over_the_mean_at_O_eV": -0.22}}, "search": "11 relaxations at neighbouring places, 30 NEBs and 35 saddles", "hops": [{"hop": "the vacancy moves", "saddles_on_the_way": 2, "film's_change": {"furthest_move": "O by 1.84 Å", "move_over_0.5_Å": "11 O, 5 Zn and 2 Ga", "bonds_broken": "3 Ga–O and 10 Zn–O", "bonds_made": "2 Ga–O and 5 Zn–O"}, "saddle": {"its_unstable_mode_moves_most": "O", "imaginary_wavenumber_cm⁻¹": 91}, "end": {"metals_about_the_emptied_site": "GaZn2"}, "end_over_the_start_eV": {"r²SCAN": -0.31, "HSE06": -0.39, "DD-PBE0": -0.4, "HISS": -0.52, "HSE06, relaxed": -0.38}, "barrier's_range_across_methods": {"eV": 0.11, "percent_of_their_mean": 11}, "zero-point_change_eV": 0.02, "rates": {"100 °C": {"prefactor_THz": 5.1, "log10_of_the_rate_per_second": {"r²SCAN": -1.5, "HSE06": -1.1, "DD-PBE0": -1.1, "HISS": 0.0, "HSE06, relaxed": -1.2}, "range_in_decades": 1.5}, "250 °C": {"prefactor_THz": 6.2, "log10_of_the_rate_per_second": {"r²SCAN": 2.6, "HSE06": 2.9, "DD-PBE0": 3.0, "HISS": 3.7, "HSE06, relaxed": 2.9}, "range_in_decades": 1.1}, "400 °C": {"prefactor_THz": 6.8, "log10_of_the_rate_per_second": {"r²SCAN": 4.9, "HSE06": 5.2, "DD-PBE0": 5.2, "HISS": 5.8, "HSE06, relaxed": 5.1}, "range_in_decades": 0.9}}}, {"hop": "the vacancy moves", "saddles_on_the_way": 1, "film's_change": {"furthest_move": "O by 1.65 Å", "move_over_0.5_Å": "3 O, 1 Ga and 1 Zn", "bonds_broken": "2 Ga–O and 1 Zn–O", "bonds_made": "1 Ga–O and 1 Zn–O"}, "saddle": {"its_unstable_mode_moves_most": "O", "moving_O's_metals": "Ga at 1.87 Å (4 O), Ga at 2.06 Å (4 O), Zn at 2.08 Å (4 O)", "imaginary_wavenumber_cm⁻¹": 110}, "end": {"metals_about_the_emptied_site": "Ga2Zn"}, "end_over_the_start_eV": {"r²SCAN": 1.13, "HSE06": 1.14, "DD-PBE0": 1.16, "HISS": 1.26, "HSE06, relaxed": 1.14}, "barrier_eV": {"r²SCAN": 1.29, "HSE06": 1.36, "DD-PBE0": 1.4, "HISS": 1.56, "HSE06, relaxed": 1.36}, "barrier's_range_across_methods": {"eV": 0.27, "percent_of_their_mean": 19}, "zero-point_change_eV": -0.06, "rates": {"100 °C": {"prefactor_THz": 99.0, "log10_of_the_rate_per_second": {"r²SCAN": -3.4, "HSE06": -4.3, "DD-PBE0": -4.9, "HISS": -7.1, "HSE06, relaxed": -4.4}, "range_in_decades": 3.7}, "250 °C": {"prefactor_THz": 78.0, "log10_of_the_rate_per_second": {"r²SCAN": 1.5, "HSE06": 0.8, "DD-PBE0": 0.4, "HISS": -1.1, "HSE06, relaxed": 0.8}, "range_in_decades": 2.6}, "400 °C": {"prefactor_THz": 71.0, "log10_of_the_rate_per_second": {"r²SCAN": 4.2, "HSE06": 3.7, "DD-PBE0": 3.4, "HISS": 2.2, "HSE06, relaxed": 3.7}, "range_in_decades": 2.0}}}, {"hop": "the vacancy moves", "saddles_on_the_way": 3, "at_the_highest": "a rearrangement on the way", "film's_change": {"furthest_move": "O by 1.51 Å", "move_over_0.5_Å": "12 O, 2 Ga, 6 Zn and 1 In", "bonds_broken": "2 Ga–O and 10 Zn–O", "bonds_made": "2 Ga–O and 7 Zn–O"}, "saddle": {"its_unstable_mode_moves_most": "O", "moving_O's_metals": "Ga at 1.78 Å (4 O), Ga at 1.83 Å (5 O)", "imaginary_wavenumber_cm⁻¹": 131}, "end": {"metals_about_the_emptied_site": "Ga2Zn"}, "end_over_the_start_eV": {"r²SCAN": 0.25, "HSE06": 0.12, "DD-PBE0": 0.11, "HISS": 0.02, "HSE06, relaxed": 0.13}, "barrier_eV": {"r²SCAN": 1.4, "HSE06": 1.37, "DD-PBE0": 1.35, "HISS": 1.23, "HSE06, relaxed": 1.37}, "barrier's_range_across_methods": {"eV": 0.17, "percent_of_their_mean": 13}, "zero-point_change_eV": 0.02, "rates": {"100 °C": {"prefactor_THz": 69.0, "log10_of_the_rate_per_second": {"r²SCAN": -5.1, "HSE06": -4.7, "DD-PBE0": -4.4, "HISS": -2.8, "HSE06, relaxed": -4.7}, "range_in_decades": 2.3}, "250 °C": {"prefactor_THz": 89.0, "log10_of_the_rate_per_second": {"r²SCAN": 0.4, "HSE06": 0.8, "DD-PBE0": 0.9, "HISS": 2.1, "HSE06, relaxed": 0.8}, "range_in_decades": 1.7}, "400 °C": {"prefactor_THz": 99.0, "log10_of_the_rate_per_second": {"r²SCAN": 3.5, "HSE06": 3.7, "DD-PBE0": 3.9, "HISS": 4.8, "HSE06, relaxed": 3.7}, "range_in_decades": 1.3}}}]}, {"charge": "0", "start": {"vacant_O_site_in_the_perfect_film": {"its_metals_(and_how_many_O_each_has)": "Ga at 1.82 Å (4 O), Ga at 1.83 Å (4 O), Zn at 1.98 Å (4 O)", "Bader_charge_e": -1.33, "electron's_potential_energy_over_the_mean_at_O_eV": -0.22}, "trapped_electrons": {"of_the_highest_filled_level": "Ga with 3 O has 13% (and gains 0.69 e), Ga with 3 O has 11% (and gains 0.55 e)", "closest_of_those_metals": "Ga–Ga at 2.43 Å, against 3.08 in the perfect film"}}, "search": "12 relaxations at neighbouring places, 25 NEBs and 26 saddles", "ionising": "It can give electrons to the conduction band. In r²SCAN the lowest such way found has its top 1.85 eV over the start. That is only an upper bound, and has no rate, since the band lies well over its true edge at this k-point. That way is lower than any hop that was found at this charge, so in r²SCAN it would probably ionise first.", "hops": [{"hop": "the vacancy moves", "saddles_on_the_way": 2, "at_the_highest": "a rearrangement on the way", "film's_change": {"furthest_move": "O by 2.35 Å", "move_over_0.5_Å": "2 O and 1 Ga", "bonds_broken": "2 Ga–O and 1 Zn–O", "bonds_made": "1 Ga–O and 1 Zn–O"}, "saddle": {"its_unstable_mode_moves_most": "Ga", "moving_O's_metals": "Ga at 1.81 Å (3 O), Ga at 1.95 Å (4 O), Zn at 2.09 Å (4 O)", "atoms_within_3.5_Å_of_the_moving_O_xyz": "O 0.00 0.00 0.00; Ga -1.46 -0.92 0.54; Ga 1.59 -0.32 1.08; Zn 0.16 1.96 0.71; Ga -1.66 0.82 -1.97; O 1.50 1.31 1.91; O -2.27 -0.39 2.05; O 3.05 -0.50 0.05; O 1.53 -1.67 2.32; O -2.55 -2.04 -0.31; O -1.38 2.66 1.47; O -0.28 1.53 -2.98; O 0.85 3.31 -0.65", "imaginary_wavenumber_cm⁻¹": 258}, "end": {"trapped_electrons": {"of_the_highest_filled_level": "Ga with 3 O has 15% (and gains 0.70 e), Zn with 3 O has 12% (and gains 0.33 e), Ga with 3 O has 7% (and gains 0.27 e)", "closest_of_those_metals": "Ga–Zn at 2.57 Å, against 3.24 in the perfect film"}, "metals_about_the_emptied_site": "Ga2Zn"}, "end_over_the_start_eV": {"r²SCAN": 0.08, "HSE06": 0.05, "DD-PBE0": 0.07, "HISS": 0.11, "HSE06, relaxed": 0.05}, "barrier's_range_across_methods": {"eV": 0.36, "percent_of_their_mean": 18}, "zero-point_change_eV": -0.06, "rates": {"100 °C": {"prefactor_THz": 810.0, "log10_of_the_rate_per_second": {"HSE06": -12.4, "DD-PBE0": -13.4, "HISS": -15.4, "HSE06, relaxed": -11.1}, "range_in_decades": 4.2}, "250 °C": {"prefactor_THz": 700.0, "log10_of_the_rate_per_second": {"HSE06": -4.6, "DD-PBE0": -5.4, "HISS": -6.8, "HSE06, relaxed": -3.7}, "range_in_decades": 3.0}, "400 °C": {"prefactor_THz": 650.0, "log10_of_the_rate_per_second": {"HSE06": -0.3, "DD-PBE0": -0.9, "HISS": -2.0, "HSE06, relaxed": 0.4}, "range_in_decades": 2.3}}, "notes": ["At the saddle, in r²SCAN, the highest filled level lies over the conduction edge or within 0.3 eV of it, so in a larger cell the band may take its electrons.", "At the saddle, in r²SCAN, HSE06, DD-PBE0, HISS and relaxed HSE06, two electrons are unpaired, though the structure was found without spin."]}]}], "note_on_the_runs": "A run of rough relaxations has up to four, with the time of all and the steps of the longest.", "run_times": ["rough r²SCAN relaxations of a search, in our DFT code, 6 runs (153 atoms): 157 to 233 s each on 8 vCPUs (AMD EPYC).", "rough r²SCAN bands, with their saddles and descents, in our DFT code, 55 runs (153 atoms): 59 to 1,421 s each on 8 vCPUs (AMD EPYC, Intel Xeon).", "r²SCAN saddle search and single point, in our DFT code, 5 runs (153 atoms): 156 to 736 s each on 8 vCPUs (AMD EPYC, Intel Xeon).", "single points in HSE06, DD-PBE0, HISS, with the search for lower states, in our DFT code, 6 runs (153 atoms): 39 to 134 s each on one H100.", "HSE06 saddle search and single point, in our DFT code, 3 runs (153 atoms): 31 to 88 s each on one H100.", "r²SCAN relaxation and single point, in our DFT code, 4 runs (153 atoms): 135 to 538 s each on 8 vCPUs (AMD EPYC, Intel Xeon).", "HSE06 relaxation and single point, in our DFT code, 4 runs (153 atoms): 21 to 26 s each on one H100.", "the whole cell's rough r²SCAN force constants, by finite differences, in our DFT code, 6 runs (153 atoms): 8,273 to 9,473 s each on 4 vCPUs (AMD EPYC).", "single points in HSE06, DD-PBE0, HISS, with the search for lower states, in our DFT code, 2 runs (153 atoms): 622 to 3,215 s each on 16 vCPUs (AMD EPYC, Intel Xeon).", "HSE06 saddle search and single point, in our DFT code (153 atoms): 811 s on 16 vCPUs (Intel Xeon)."]}